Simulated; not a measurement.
{"formula": "MnPd3Pt2", "space_group": "Cmmm", "property": "magnetic ground state among collinear orders", "method": {"name": "r²SCAN", "program": "dft", "known_error": "On metals of V to Ni other than oxides and halides in our tests, it told rightly whether a magnet has a net moment or is an antiferromagnet in 82 of 96, made strong magnets' net moments 14% too large on average, and gave moments to 13 of 22 that have no magnetic order. Its competing phases and elements may have used any of our builds. Put on one zero, their energies agreed within 0.13 meV per atom in nine of ten, but about one magnetic run in fifty ended in another state."}, "notes": ["The moments are spins alone, and a site's is that within a sphere whose radius is about 0.4 of its atom's shortest bond.", "A label such as Pd1 counts that element's sites, in the structure's order.", "The values with spin–orbit coupling rest on a further run, with no atom moved and the spins started along c. All the others leave it out.", "Plain r²SCAN's moments in the antiferromagnetic metals that we tested were about right where the measured ones are large, but 1 to 2 μB too high where those are about 2 μB or less. Plain r²SCAN also gives moments, small or large, to many metals that have no magnetic order."], "caution": "Some of these results are doubtful; see the notes after them.", "values": {"magnetic_order": "antiferromagnetic", "kind_of_order_is_decided_in_this_method": true, "net_moment_μB_per_formula_unit": 0.0, "site_moments_μB": {"Mn": [4.13, -4.13], "Pd1": [0.25, -0.25], "Pd2": [0.13, -0.13], "Pt": [0.11, -0.11]}, "with_spin_orbit": {"sizes_of_spin_moments_μB": {"Mn": 4.12, "Pd": 0.15}}, "without_it_on_the_same_k_points": {"sizes_of_spin_moments_μB": {"Mn": 4.13, "Pd": {"from": 0.14, "to": 0.24}}}, "list_of_orders": [{"order": "the ground state's order (spins opposed in none of the Mn–Mn pairs at 3.86 Å, none at 3.93 Å and all at 6.21 Å)", "energy_meV_per_magnetic_atom": -23}, {"order": "parallel spins", "energy_meV_per_magnetic_atom": 0}, {"order": "spins opposed in none of the Mn–Mn pairs at 3.86 Å, all at 3.93 Å and none at 6.21 Å", "energy_meV_per_magnetic_atom": 9.9}, {"order": "spins opposed in all of the Mn–Mn pairs at 3.86 Å, none at 3.93 Å and half at 6.21 Å", "energy_meV_per_magnetic_atom": 13.8}]}, "structure": {"cell": {"a": 3.877, "b": 11.767, "c": 3.924}, "sites": [["Mn", "2a", 0, 0, 0], ["Pd", "2c", 0.5, 0, 0.5], ["Pd", "4i", 0, 0.3365, 0], ["Pt", "4j", 0, 0.1659, 0.5]], "relaxed_in": "r²SCAN", "starting_structure": "a guess, made by putting other elements into another crystal's structure, and relaxing or resizing it with learned potentials"}, "ground_state": {"method": "r²SCAN", "program": "dft", "energy_above_hull_meV_per_atom": 8}, "notes_on_the_results": {"notes": ["By their coarse meshes of k-points, the list's energies can be several meV off.", "Spins are parallel out to 5.52 Å, and opposed in all of the Mn–Mn pairs at 6.19 Å and in all at 7.33 Å. The spins form alternating (010) layers, 5.9 Å apart.", "This is the lowest state found from six collinear starts. The list's distances and energies, per Mn, are from rougher runs with fewer k-points, on the structure relaxed from parallel spins. With the two compared states relaxed and with the full k-points, this state lies 34 meV per Mn below parallel spins. The list leaves out further states, from +20 up."]}}